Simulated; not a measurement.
{"formula": "Ba2LuCmO6", "space_group": "Fm-3m", "property": "band gap", "method": {"name": "HSE06, without phonons or spin–orbit coupling", "program": "dft"}, "notes": ["HSE06 exaggerates a metal's splitting of the spins, and can make a half-metal of one that really has no such gap, or no moments.", "The calculation keeps the crystal's symmetry, so it could miss a gap that needs orbitals or charges to order, or atoms to pair.", "The remaining notes are on the crystal's structure and ground state.", "Nearly all the compounds of Cm from which the hull is built are copies of like elements' compounds, so a missing competing phase is likelier than usual.", "A partly filled 5f shell has several states in r²SCAN, and a calculation can end in one that is up to 0.1 eV per atom above the lowest, with another gap and another ranking of the magnetic orders.", "The ground state's moments on curium are the spins alone, without the orbital moments that spin–orbit coupling brings. The real moments on curium, and their order, may be quite different, or they may vanish.", "r²SCAN can choose the wrong magnetic order in a metal."], "caution": "Some of these results are doubtful; see the notes after them.", "structure": {"cell": {"a": 8.626}, "sites": [["Ba", "8c", 0.25, 0.25, 0.25], ["Lu", "4a", 0, 0, 0], ["Cm", "4b", 0.5, 0.5, 0.5], ["O", "24e", 0.251, 0, 0]], "relaxed_in": "r²SCAN", "starting_structure": "a guess, made by putting other elements into another crystal's structure, with its cell estimated from like compounds, by learned potentials and a fit to DFT's volumes"}, "values": {"band_gap_eV": 0.0, "gap_of_one_spin_eV": 5.47}, "ground_state": {"method": "r²SCAN", "program": "dft", "energy_above_hull_meV_per_atom": 10, "band_gap_eV": 0.0, "band_gap_with_spin_orbit_eV": 0.0, "magnetic_order": "ferromagnetic", "kind_of_order_is_decided_in_this_method": false}, "notes_on_the_results": {"notes": ["It is a half-metal in HSE06: the minority spin has a gap of 5.47 eV, with the Fermi level about 1.7 eV above the gap's lower edge.", "HSE06's state is the lower of two that were found with the d or f orbitals filled differently, by 11 meV per atom.", "In r²SCAN it is a half-metal too.", "The remaining notes are on the crystal's structure and ground state.", "The magnetic order is undecided, since the lowest states are too close to rank with confidence.", "r²SCAN puts the filled 5f levels of curium too high and the empty ones too low, which can close a gap, and then makes its magnetic order unreliable. Such salts are usually insulators, so the real crystal may well have a gap."], "on_the_method": {"known_error": "In our tests HSE06 and r²SCAN disagreed on which magnets are half-metals, as on Co₂MnSi and Co₂FeSi, and we have no test of one spin's gap against measurement."}}, "run_times": {"this_property": ["HSE06 single point with band energies, 3 runs (10 atoms, 5×5×5 k-mesh, bands at 6 k-points, spin-polarised): 2.5 to 4.3 min each on 16 vCPUs (AMD EPYC), summing to 11 min.", "PBEsol+U single point, 5 runs (10 atoms, 16 k-points, spin-polarised): 7 to 18 s each on 4 vCPUs (Intel Xeon), summing to 53 s.", "PBEsol+U search for the lowest filling of the orbitals (10 atoms, 16 k-points, spin-polarised, light settings): 88 s on 4 vCPUs (Intel Xeon).", "HSE06 single point (10 atoms, 5×5×5 k-mesh, spin-polarised): 39 s on 16 vCPUs (AMD EPYC).", "Together these used 3.3 vCPU-hours."]}}